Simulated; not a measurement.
{"formula": "Nb3P6TeO24", "space_group": "R3", "property": "phonon spectrum", "method": {"name": "harmonic phonons by finite displacements in r²SCAN", "program": "Our DFT code for the forces and phonopy 4.13 for the interpolation, with our own scripts for the force constants and sums", "known_error": "In our tests of r²SCAN, 11 of 136 crystals with a measured structure had an imaginary mode, and in 7 crystals whose lowest mode was at 20i to 73i cm⁻¹, VASP's lay within 9 cm⁻¹ of it."}, "notes": ["The force constants are from frozen waves at 4 distinct wavevectors, on a superlattice that is at least 17 Å across.", "The zone's boundary is listed only where a wave doubles the cell.", "The dispersion's lines are in the reciprocal axes of the conventional cell, and run from Γ up to the wave that doubles the primitive cell. A point with * is interpolated, which is least sure for the lowest branches, and can make a real mode imaginary. Without the LO–TO splitting, its longitudinal modes may be too low at ζ = 0, and any interpolated point is less sure. Only the lowest and the highest modes are listed, and … stands for the rest.", "A negative frequency is an imaginary one.", "Wavevectors q are in the reciprocal axes of the conventional cell.", "The values leave out spin–orbit coupling.", "The remaining notes are on the crystal's structure and ground state.", "r²SCAN can choose the wrong magnetic order, or give one to a crystal that really has none."], "caution": "Some of these results are doubtful; see the notes after them.", "values": {"has_imaginary_modes": true, "most_imaginary_frequency_cm-1": -227, "most_imaginary_at": "q = (1/2, 0, 1/2)", "highest_frequency_cm-1": 1202, "optical_frequencies_at_gamma_cm-1": [-217, -217, 63, 63, 72, 104, 104, 110, 110, 114, 130, 131, 131, 134, 147, 147, 158, 158, 161, 170, 175, 186, 186, 197, 209, 209, 223, 223, 230, 248, 253, 255, 255, 282, 282, 282, 290, 290, 305, 308, 308, 324, 330, 332, 332, 366, 366, 395, 395, 405, 408, 408, 420, 425, 425, 426, 430, 535, 535, 544, 553, 553, 553, 564, 564, 576, 584, 584, 588, 605, 605, 614, 645, 645, 655, 859, 859, 927, 927, 948, 948, 948, 963, 963, 964, 991, 1005, 1005, 1010, 1049, 1049, 1054, 1055, 1055, 1072, 1072, 1083, 1091, 1202], "frequencies_at_zone_boundary_cm-1": {"q = (1/2, 0, 1/2)": [-227, -214, 48, 55, 64, 69, 69, 77, 81, 97, 98, 105, 114, 118, 122, 128, 135, 149, 158, 164, 165, 167, 176, 185, 192, 198, 209, 213, 216, 223, 231, 239, 242, 247, 252, 259, 266, 272, 276, 280, 284, 301, 313, 318, 321, 325, 327, 352, 374, 375, 389, 390, 402, 407, 411, 416, 420, 422, 428, 430, 538, 539, 545, 548, 558, 561, 567, 570, 572, 573, 583, 587, 617, 621, 624, 636, 640, 650, 855, 863, 930, 934, 946, 949, 955, 963, 964, 978, 987, 1006, 1009, 1019, 1044, 1046, 1050, 1057, 1060, 1069, 1074, 1077, 1081, 1195], "q = (0, 0, 3/2)": [-207, -207, 63, 63, 64, 69, 77, 77, 95, 95, 99, 106, 106, 127, 127, 132, 136, 152, 152, 152, 173, 175, 175, 182, 201, 201, 209, 213, 213, 216, 231, 231, 245, 245, 258, 261, 261, 272, 281, 282, 282, 299, 310, 310, 317, 331, 331, 364, 374, 374, 384, 384, 410, 410, 411, 420, 420, 420, 423, 426, 544, 544, 547, 549, 549, 551, 571, 571, 577, 577, 580, 583, 623, 623, 627, 634, 634, 647, 862, 862, 929, 929, 946, 946, 946, 963, 963, 984, 990, 1003, 1003, 1015, 1050, 1050, 1055, 1055, 1066, 1073, 1073, 1079, 1094, 1196], "q = (0, 1/2, 1)": [-202, -168, 36, 48, 64, 70, 72, 79, 85, 87, 96, 100, 105, 111, 115, 116, 130, 140, 143, 156, 168, 175, 175, 187, 192, 196, 205, 208, 211, 218, 241, 241, 251, 254, 259, 265, 272, 280, 286, 290, 298, 307, 309, 314, 322, 327, 333, 339, 370, 374, 380, 390, 401, 406, 410, 417, 420, 424, 426, 431, 538, 542, 546, 548, 558, 560, 563, 565, 572, 578, 581, 587, 612, 616, 629, 634, 640, 647, 859, 872, 929, 936, 946, 948, 955, 963, 965, 971, 994, 1005, 1012, 1014, 1035, 1050, 1056, 1062, 1062, 1069, 1071, 1079, 1081, 1194]}, "dispersion_cm-1": {"(ζ, 0, 0)": {"ζ = 0": [-217, -217, 0, 0, 0, 63, 63, 72, 104, 104, 110, 110, 114, 130, 131, 131, 134, 147, 147, 158, 158, 161, 170, 175, "…", 1055, 1055, 1072, 1072, 1083, 1091, 1202], "ζ = 3/8*": [-221, -209, 38, 52, 57, 69, 71, 79, 87, 89, 98, 108, 111, 119, 122, "…", 1071, 1072, 1077, 1085, 1196], "ζ = 3/4*": [-215, -194, 39, 54, 61, 65, 71, 78, 84, 95, 101, 106, 110, 117, 126, "…", 1070, 1074, 1079, 1088, 1196], "ζ = 3/2": [-202, -168, 36, 48, 64, 70, 72, 79, 85, 87, 96, 100, 105, 111, 115, "…", 1069, 1071, 1079, 1081, 1194]}, "(ζ, ζ, 0)": {"ζ = 0": [-217, -217, 0, 0, 0, 63, 63, 72, 104, 104, 110, 110, 114, 130, 131, 131, 134, 147, 147, 158, 158, 161, 170, 175, "…", 1055, 1055, 1072, 1072, 1083, 1091, 1202], "ζ = 1/8*": [-218, -214, 19, 38, 49, 64, 67, 76, 92, 98, 103, 109, 115, 122, 126, "…", 1071, 1072, 1079, 1089, 1199], "ζ = 1/3*": [-211, -193, 44, 54, 61, 68, 76, 79, 80, 91, 95, 100, 108, 113, 119, "…", 1070, 1073, 1077, 1080, 1195], "ζ = 1/2": [-202, -168, 36, 48, 64, 70, 72, 79, 85, 87, 96, 100, 105, 111, 115, "…", 1069, 1071, 1079, 1081, 1194]}, "(0, 0, ζ)": {"ζ = 0": [-217, -217, 0, 0, 0, 63, 63, 72, 104, 104, 110, 110, 114, 130, 131, 131, 134, 147, 147, 158, 158, 161, 170, 175, "…", 1055, 1055, 1072, 1072, 1083, 1091, 1202], "ζ = 1/8*": [-217, -217, -7, 8, 13, 61, 65, 72, 102, 105, 109, 111, 114, 129, 130, "…", 1072, 1072, 1083, 1091, 1202], "ζ = 3/4*": [-212, -211, 43, 46, 47, 58, 72, 73, 96, 100, 104, 108, 118, 126, 129, "…", 1072, 1073, 1083, 1092, 1199], "ζ = 3/2": [-207, -207, 63, 63, 64, 69, 77, 77, 95, 95, 99, 106, 106, 127, 127, 132, 136, 152, 152, 152, 173, 175, 175, "…", 1066, 1073, 1073, 1079, 1094, 1196]}}, "density_of_states": {"bin_width_cm-1": 100, "percent_of_modes": [9, 15, 15, 11, 8, 12, 6, 0, 2, 9, 12, 1, 0], "percent_imaginary": 2.0}, "mean_frequency_cm-1": null, "zero_point_energy_meV_per_atom": null, "vibrational_entropy_J_per_K_mol_atoms": null, "isochoric_heat_capacity_J_per_K_mol_atoms": null}, "structure": {"cell": {"a": 8.745, "c": 22.347}, "sites": [["Nb", "3a", 0, 0, 0], ["Nb", "3a", 0, 0, 0.2158], ["Nb", "3a", 0, 0, 0.4968], ["P", "9b", -0.0025, 0.2804, 0.6065], ["P", "9b", 0.0161, 0.7344, 0.1055], ["Te", "3a", 0, 0, 0.7128], ["O", "9b", 0.0123, 0.1893, 0.5498], ["O", "9b", 0.0194, 0.8306, 0.1636], ["O", "9b", 0.0751, 0.8601, 0.0521], ["O", "9b", 0.0777, 0.8333, 0.7642], ["O", "9b", 0.1449, 0.476, 0.9305], ["O", "9b", 0.1556, 0.6765, 0.1142], ["O", "9b", 0.187, 0.45, 0.325], ["O", "9b", 0.1751, 0.4437, 0.619]], "relaxed_in": "r²SCAN", "starting_structure": "a guess, made by putting other elements into another crystal's structure, and relaxing or resizing it with learned potentials"}, "ground_state": {"method": "r²SCAN", "program": "our DFT code", "energy_above_hull_meV_per_atom": 14, "magnetic_order": "ferromagnetic"}, "notes_on_the_results": {"notes": ["With so small a gap the electrons are smeared by 0.15 eV, as a metal's are, which can put some of them across it.", "The band gap in r²SCAN is too small for Born charges, so the LO–TO splitting is left out near Γ, and the top of each band of modes may be too low. So may the highest frequency, and any gap between the bands may be too wide or not be real.", "There are imaginary modes at 4 of the 4 wavevectors that were calculated. The lowest calculated mode is 227i cm⁻¹ at q = (1/2, 0, 1/2). It has 87% of its kinetic energy on O. O moves furthest. So the crystal would distort at 0 K, unless zero-point motion prevents it. Heat can make such a structure stable, which harmonic phonons can't show.", "The sums over the modes don't count as values, since they need every mode to be real. With every imaginary mode, which is 2.0% of all, taken as a real one of the same size, the sums over the zone give a mean frequency of 478 cm⁻¹, a zero-point energy of 89.0 meV per atom, and at 298 K an entropy of 17.3 and a heat capacity of 16.4 J/(K·mol of atoms). The lowest gap in the spectrum runs from 431 to 535 cm⁻¹.", "The forces are those of its calculated ferromagnetic order at 0 K.", "The remaining notes are on the crystal's structure and ground state.", "Without a U, the gap in r²SCAN of a compound with moments on an open d shell can be several times too narrow."]}, "run_times": {"this_property": ["Our DFT code, r²SCAN single point, 307 runs (spin-polarised): from 47 s (34 atoms, 128 k-points) to 21 min (68 atoms, 64 k-points) on 16 vCPUs, summing to 32 h.", "phonopy, phonon spectrum and thermal properties from given force constants (34 atoms): 4 s on 4 vCPUs (AMD EPYC).", "phonopy, phonon density of states from given force constants (34 atoms): 2 s on 4 vCPUs (AMD EPYC).", "phonopy, phonon dispersion from given force constants (34 atoms): 2 s on 4 vCPUs (AMD EPYC).", "Together these used 509 vCPU-hours."]}}